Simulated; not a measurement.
{"series": "On β-ZrF₄(-111), one Zr atom takes 1 of a neutral base", "what_changes": "the ligand", "about": "These values are gathered from the members' own records, and the series may have further members that aren't given here. A pair of members is compared in the methods that have both. The methods disagree on it if two put it in opposite orders, each by more than any stated margin, and it's otherwise too close to tell if one is within that margin. Signs are counted likewise. A percentage is null where the mean size is within the margin. Agreement between methods doesn't show that they're right.", "quantities": [{"quantity": "the energy to take up the last ligand, in eV", "methods_and_checks": ["A model of a step in thermal atomic layer etching. Materials and reagents are varied systematically, so this pair needn't be a known or workable etch. Each value is the energy of its equation's right side less the left, so a large positive one is a very unfavourable step. What isn't in square brackets is a gas. Each gas is the one written molecule, though some would condense or form dimers, as those of Al and Ga do strongly. Plane-wave PAW DFT, with no zero-point terms. Learned potentials proposed the structures, r²SCAN+rVV10 converged them, and any other method is a single point on those. RPBE has no dispersion term, so can put a state that dispersion binds, as it does a large adsorbed molecule, far too high. This sort of step hasn't been checked against measurements on surfaces. With two or more ligands on the atom, one search alone can miss a far lower form. "], "members": [{"member": "CO", "note": "[surface] + CO → [Zr with 1 CO].", "r²SCAN+rVV10": -0.27, "HSE06-D3(BJ)": -0.2, "rev-vdW-DF2": -0.16, "RPBE": 0.19, "ωB97M-V": -0.21}, {"member": "NH₃", "note": "[surface] + NH₃ → [Zr with 1 NH₃].", "r²SCAN+rVV10": -1.26, "HSE06-D3(BJ)": -1.17, "rev-vdW-DF2": -1.09, "RPBE": -0.6, "ωB97M-V": -1.22}, {"member": "PMe₃", "note": "[surface] + PMe₃ → [Zr with 1 PMe₃]. PMe₃ is trimethylphosphine.", "r²SCAN+rVV10": -1.25, "HSE06-D3(BJ)": -1.26, "rev-vdW-DF2": -1.03, "RPBE": -0.23, "ωB97M-V": -1.15}, {"member": "TMEDA", "note": "[surface] + TMEDA → [Zr with 1 TMEDA]. TMEDA is tetramethylethylenediamine.", "r²SCAN+rVV10": -1.97, "HSE06-D3(BJ)": -1.69, "rev-vdW-DF2": -1.52, "ωB97M-V": -2.01}, {"member": "py", "note": "[surface] + pyridine → [Zr with 1 py]. py is pyridine. By a learned potential, the surface with 1 py on its Zr atom is metastable by about 0.2 eV.", "r²SCAN+rVV10": -1.3, "HSE06-D3(BJ)": -1.23, "rev-vdW-DF2": -1.12, "RPBE": -0.34, "ωB97M-V": -1.26}]}, {"quantity": "the energy for the atom to leave with its ligands, in eV", "methods_and_checks": ["A model of a step in thermal atomic layer etching. Materials and reagents are varied systematically, so this pair needn't be a known or workable etch. Each value is the energy of its equation's right side less the left, so a large positive one is a very unfavourable step. What isn't in square brackets is a gas. Each gas is the one written molecule, though some would condense or form dimers, as those of Al and Ga do strongly. Plane-wave PAW DFT, with no zero-point terms. Learned potentials proposed the structures, r²SCAN+rVV10 converged them, and any other method is a single point on those. RPBE has no dispersion term, so can put a state that dispersion binds, as it does a large adsorbed molecule, far too high. This sort of step hasn't been checked against measurements on surfaces. With two or more ligands on the atom, one search alone can miss a far lower form. "], "members": [{"member": "CO", "note": "[Zr with 1 CO] → [vacancy] + ZrF₄(CO).", "r²SCAN+rVV10": 2.67, "HSE06-D3(BJ)": 2.32, "rev-vdW-DF2": 1.92, "RPBE": 0.23, "ωB97M-V": 2.65}, {"member": "NH₃", "note": "[Zr with 1 NH₃] → [vacancy] + ZrF₄(NH₃).", "r²SCAN+rVV10": 2.95, "HSE06-D3(BJ)": 2.59, "rev-vdW-DF2": 2.18, "RPBE": 0.44, "ωB97M-V": 2.91}, {"member": "PMe₃", "note": "[Zr with 1 PMe₃] → [vacancy] + ZrF₄(PMe₃).", "r²SCAN+rVV10": 3.08, "HSE06-D3(BJ)": 2.76, "rev-vdW-DF2": 2.27, "RPBE": 0.24, "ωB97M-V": 3.03}, {"member": "TMEDA", "note": "[Zr with 1 TMEDA] → [vacancy] + ZrF₄(TMEDA).", "r²SCAN+rVV10": 2.68, "HSE06-D3(BJ)": 2.28, "rev-vdW-DF2": 1.78, "ωB97M-V": 2.68}, {"member": "py", "note": "[Zr with 1 py] → [vacancy] + ZrF₄(py). By a learned potential, the surface with 1 py on its Zr atom is metastable by about 0.2 eV.", "r²SCAN+rVV10": 2.91, "HSE06-D3(BJ)": 2.58, "rev-vdW-DF2": 2.14, "RPBE": 0.22, "ωB97M-V": 2.88}]}, {"quantity": "the energy of the whole removal from this site, in eV", "methods_and_checks": ["A model of a step in thermal atomic layer etching. Materials and reagents are varied systematically, so this pair needn't be a known or workable etch. Each value is the energy of its equation's right side less the left, so a large positive one is a very unfavourable step. What isn't in square brackets is a gas. Each gas is the one written molecule, though some would condense or form dimers, as those of Al and Ga do strongly. Plane-wave PAW DFT, with no zero-point terms. Learned potentials proposed the structures, r²SCAN+rVV10 converged them, and any other method is a single point on those. RPBE has no dispersion term, so can put a state that dispersion binds, as it does a large adsorbed molecule, far too high. This sort of step hasn't been checked against measurements on surfaces. With two or more ligands on the atom, one search alone can miss a far lower form. "], "members": [{"member": "CO", "note": "[surface] + CO → [vacancy] + ZrF₄(CO).", "r²SCAN+rVV10": 2.4, "HSE06-D3(BJ)": 2.12, "rev-vdW-DF2": 1.75, "RPBE": 0.42, "ωB97M-V": 2.44}, {"member": "NH₃", "note": "[surface] + NH₃ → [vacancy] + ZrF₄(NH₃).", "r²SCAN+rVV10": 1.69, "HSE06-D3(BJ)": 1.42, "rev-vdW-DF2": 1.09, "RPBE": -0.16, "ωB97M-V": 1.69}, {"member": "PMe₃", "note": "[surface] + PMe₃ → [vacancy] + ZrF₄(PMe₃).", "r²SCAN+rVV10": 1.83, "HSE06-D3(BJ)": 1.51, "rev-vdW-DF2": 1.23, "RPBE": 0.01, "ωB97M-V": 1.88}, {"member": "TMEDA", "note": "[surface] + TMEDA → [vacancy] + ZrF₄(TMEDA).", "r²SCAN+rVV10": 0.7, "HSE06-D3(BJ)": 0.59, "rev-vdW-DF2": 0.26, "RPBE": -0.38, "ωB97M-V": 0.67}, {"member": "py", "note": "[surface] + pyridine → [vacancy] + ZrF₄(py).", "r²SCAN+rVV10": 1.61, "HSE06-D3(BJ)": 1.35, "rev-vdW-DF2": 1.02, "RPBE": -0.12, "ωB97M-V": 1.62}], "agreement": {"margin": 0.03, "all methods but RPBE": {"on_each_member's_sign": {"agree": 5, "disagree": 0}, "on_each_pair's_order": {"agree": 10, "disagree": 0}}, "all methods": {"on_each_member's_sign": {"agree": 1, "disagree": 3, "too_close_to_tell": 1}, "on_each_pair's_order": {"agree": 9, "disagree": 1}}, "HSE06-D3(BJ) against r²SCAN+rVV10": {"on_each_member's_sign": {"agree": 5, "disagree": 0}, "on_each_pair's_order": {"agree": 10, "disagree": 0}, "mean_difference": -0.248, "mean_absolute_difference_as_percent_of_the_mean_size": 15.1, "mean_absolute_difference_in_changes_between_members_as_percent_of_their_mean_size": 12.2}, "rev-vdW-DF2 against r²SCAN+rVV10": {"on_each_member's_sign": {"agree": 5, "disagree": 0}, "on_each_pair's_order": {"agree": 10, "disagree": 0}, "mean_difference": -0.576, "mean_absolute_difference_as_percent_of_the_mean_size": 35.0, "mean_absolute_difference_in_changes_between_members_as_percent_of_their_mean_size": 11.9}, "ωB97M-V against r²SCAN+rVV10": {"on_each_member's_sign": {"agree": 5, "disagree": 0}, "on_each_pair's_order": {"agree": 10, "disagree": 0}, "mean_difference": 0.014, "mean_absolute_difference_as_percent_of_the_mean_size": 1.6, "mean_absolute_difference_in_changes_between_members_as_percent_of_their_mean_size": 5.5}, "RPBE against r²SCAN+rVV10": {"on_each_member's_sign": {"agree": 1, "disagree": 3, "too_close_to_tell": 1}, "on_each_pair's_order": {"agree": 9, "disagree": 1}, "mean_difference": -1.69, "mean_absolute_difference_as_percent_of_the_mean_size": 102.8, "mean_absolute_difference_in_changes_between_members_as_percent_of_their_mean_size": 53.0}}}, {"quantity": "the energy of the whole removal from the bulk crystal, in eV", "methods_and_checks": ["A model of a step in thermal atomic layer etching. Materials and reagents are varied systematically, so this pair needn't be a known or workable etch. Each value is the energy of its equation's right side less the left, so a large positive one is a very unfavourable step. What isn't in square brackets is a gas. Each gas is the one written molecule, though some would condense or form dimers, as those of Al and Ga do strongly. Plane-wave PAW DFT, with no zero-point terms. Learned potentials proposed the structures, r²SCAN+rVV10 converged them, and any other method is a single point on those. RPBE has no dispersion term, so can put a state that dispersion binds, as it does a large adsorbed molecule, far too high. This sort of step hasn't been checked against measurements on surfaces. With two or more ligands on the atom, one search alone can miss a far lower form. "], "members": [{"member": "CO", "note": "[Zr's share of the crystal] + CO → ZrF₄(CO).", "r²SCAN+rVV10": 2.25, "HSE06-D3(BJ)": 1.99, "rev-vdW-DF2": 1.62, "RPBE": 0.27, "ωB97M-V": 2.32}, {"member": "NH₃", "note": "[Zr's share of the crystal] + NH₃ → ZrF₄(NH₃).", "r²SCAN+rVV10": 1.53, "HSE06-D3(BJ)": 1.29, "rev-vdW-DF2": 0.96, "RPBE": -0.31, "ωB97M-V": 1.57}, {"member": "PMe₃", "note": "[Zr's share of the crystal] + PMe₃ → ZrF₄(PMe₃).", "r²SCAN+rVV10": 1.67, "HSE06-D3(BJ)": 1.38, "rev-vdW-DF2": 1.1, "RPBE": -0.14, "ωB97M-V": 1.76}, {"member": "TMEDA", "note": "[Zr's share of the crystal] + TMEDA → ZrF₄(TMEDA).", "r²SCAN+rVV10": 0.55, "HSE06-D3(BJ)": 0.46, "rev-vdW-DF2": 0.13, "RPBE": -0.52, "ωB97M-V": 0.55}, {"member": "py", "note": "[Zr's share of the crystal] + pyridine → ZrF₄(py).", "r²SCAN+rVV10": 1.46, "HSE06-D3(BJ)": 1.22, "rev-vdW-DF2": 0.89, "RPBE": -0.27, "ωB97M-V": 1.5}], "agreement": {"margin": 0.03, "all methods but RPBE": {"on_each_member's_sign": {"agree": 5, "disagree": 0}, "on_each_pair's_order": {"agree": 10, "disagree": 0}}, "all methods": {"on_each_member's_sign": {"agree": 1, "disagree": 4}, "on_each_pair's_order": {"agree": 9, "disagree": 1}}, "HSE06-D3(BJ) against r²SCAN+rVV10": {"on_each_member's_sign": {"agree": 5, "disagree": 0}, "on_each_pair's_order": {"agree": 10, "disagree": 0}, "mean_difference": -0.224, "mean_absolute_difference_as_percent_of_the_mean_size": 15.0, "mean_absolute_difference_in_changes_between_members_as_percent_of_their_mean_size": 11.6}, "rev-vdW-DF2 against r²SCAN+rVV10": {"on_each_member's_sign": {"agree": 5, "disagree": 0}, "on_each_pair's_order": {"agree": 10, "disagree": 0}, "mean_difference": -0.552, "mean_absolute_difference_as_percent_of_the_mean_size": 37.0, "mean_absolute_difference_in_changes_between_members_as_percent_of_their_mean_size": 11.6}, "ωB97M-V against r²SCAN+rVV10": {"on_each_member's_sign": {"agree": 5, "disagree": 0}, "on_each_pair's_order": {"agree": 10, "disagree": 0}, "mean_difference": 0.048, "mean_absolute_difference_as_percent_of_the_mean_size": 3.2, "mean_absolute_difference_in_changes_between_members_as_percent_of_their_mean_size": 5.8}, "RPBE against r²SCAN+rVV10": {"on_each_member's_sign": {"agree": 1, "disagree": 4}, "on_each_pair's_order": {"agree": 9, "disagree": 1}, "mean_difference": -1.69, "mean_absolute_difference_as_percent_of_the_mean_size": 113.0, "mean_absolute_difference_in_changes_between_members_as_percent_of_their_mean_size": 53.5}}}]}